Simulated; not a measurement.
{"step": "C–H + NH₃ → C–NH₂ + H₂", "site": "a dangling bond on C, backed by three Si", "place": "0.8 Å into the 4H-SiC from interface 2, the C face, (000-1), of 4H-SiC under SiO₂", "stack": "SiO₂ on the polar faces of 4H-SiC", "series": ["a molecule that takes the H off one passivated site (at H185, a dangling bond on C, backed by three Si) in a stack of SiO₂ on the polar faces of 4H-SiC, by the molecule", "the step X–H + NH₃ → X–NH₂ + H₂ (X is the site's own atom), at the dangling bonds in a stack of SiO₂ on the polar faces of 4H-SiC"], "model": "The clean cell has 282 atoms and is 11.1 × 11.1 Å in the plane. It repeats 15 Å of 4H-SiC and 11 Å of amorphous SiO₂, with no vacuum. In the plane the 4H-SiC has r²SCAN's lattice constant (a = 3.078 Å). The film is one small, fully bonded network of about 2.2 g/cm³, which stands in for the glass. Interface 1 has 11 Si–O bonds to the film, with one C adatom on three Si. Interface 2 has eight C–Si and three C–O bonds to the film. The cell is one of 48 networks that were annealed by switching bonds under a model of springs, with eight H atoms on chosen sorts of site. The learned potential PET-MAD relaxed the lowest, and r²SCAN chose among eight for a low energy, a clean gap, a small field in the channel and a usual density. The cell was aged until 47 anneals and pushes with PET-MAD proposed nothing that r²SCAN put 0.01 eV lower. r²SCAN then relaxed its atoms and its period. A real interface has many local structures, and this is only one.", "method": "Plane-wave PAW DFT, with waves that fade out about a cutoff of 510 eV and end at 561, the one k-point (¼, ¼, ¼) and 0.01 eV of Gaussian smearing. A model of springs sketched routes for this step, with its possible partners and the sides from which they meet. PET-MAD and another learned potential followed those, and proposed 1 route. The meta-GGA r²SCAN took a single point at each one's top, and relaxed the ends of each, with all atoms free in a fixed lattice.", "no_result": "No barrier could be calculated, as no route that was tried had both two stable ends and a converged band.", "each_route_in_r²SCAN": ["Its start relaxed to quite another structure."], "what_one_route's_ends_relaxed_to_in_r²SCAN": {"start": [{"atom": "H283", "bonds_angstrom": {"C4": 1.096}}, {"atom": "N284", "bonds_angstrom": {"H286": 1.015, "H287": 1.016, "H285": 1.016, "Si197": 1.975}, "bond_angles_degrees": [107.3, 107.6, 109.1, 109.5, 110.1, 113.0]}, {"atom": "H285", "bonds_angstrom": {"N284": 1.016}}, {"atom": "H286", "bonds_angstrom": {"N284": 1.015}}, {"atom": "H287", "bonds_angstrom": {"N284": 1.016}}, {"atom": "C4", "bonds_angstrom": {"H283": 1.096, "Si18": 1.863, "Si30": 1.865, "Si21": 1.87}, "bond_angles_degrees": [107.4, 108.6, 108.8, 109.6, 111.1, 111.3]}], "end": [{"atom": "H283", "bonds_angstrom": {"H287": 0.742}}, {"atom": "N284", "bonds_angstrom": {"H285": 1.006, "H286": 1.011, "C4": 1.477}, "bond_angles_degrees": [107.8, 109.1, 115.4]}, {"atom": "H285", "bonds_angstrom": {"N284": 1.006}}, {"atom": "H286", "bonds_angstrom": {"N284": 1.011}}, {"atom": "H287", "bonds_angstrom": {"H283": 0.742}}, {"atom": "C4", "bonds_angstrom": {"N284": 1.477, "Si30": 1.864, "Si18": 1.867, "Si21": 1.874}, "bond_angles_degrees": [95.4, 109.5, 110.3, 111.5, 112.6, 116.9]}]}, "run_times": ["r²SCAN relaxation (282 atoms): 48 s on 16 vCPUs (AMD EPYC).", "r²SCAN single point with a search for lower states in the DFT code (282 atoms): 100 s on 16 vCPUs (AMD EPYC).", "sketches of the reaction's routes from a model of springs: 4 s on 2 vCPUs (AMD EPYC).", "searches for saddles and their ends with a learned potential, and not DFT (286 atoms): 39 s on one shared H100.", "search of the reaction's routes with the learned potential PET-MAD (286 atoms): 1,143 s on 16 vCPUs (AMD EPYC).", "r²SCAN single point (286 atoms): 71 s on 16 vCPUs (Intel Xeon).", "r²SCAN relaxation of a reaction's end in the DFT code, 2 runs (286 atoms): 200 to 340 s each on 16 vCPUs (AMD EPYC, Intel Xeon)."]}